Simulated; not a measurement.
{"formula": "HfMnIn5", "space_group": "P4/mmm", "property": "orbital make-up of the electronic states", "method": {"name": "r²SCAN, with Löwdin's projections of the states", "program": "our DFT code", "known_error": "In our tests on 61 crystals, our DFT code and VASP agreed within 0.05 eV on a centre and 1 point on a share nine times in ten, but another choice of orbitals often changes a share by 10 to 60% of itself, and typically moves a centre by 0.1 eV, or by 0.3 for an early metal's d and 0.7 for a metal's p."}, "notes": ["Our DFT code projects the states on free atoms' orbitals, made orthogonal by Löwdin's method, and our own script averages over energy, so counts and shares are approximate.", "A shell's centre is the mean energy of the middle 80% of its filled states, over all its element's atoms, and its marks are the means around their 10% and 90% points. Its count includes its share of the bonds, so a formally empty shell has one too.", "Energies are from the Fermi level, and states are counted down to −12 eV, or −17 for Hf 5d, In 5s and In 5p. A shell may have gaps between its marks, so its centre is a mean and needn't be a level. Weight in a distant band can pull a mark far out, and the centre too.", "Densities of states are of both spins, and are converged to about 5%, except beside narrow peaks and in dips. Those at the Fermi level are averaged over about 0.1 eV, so beside a steep edge they take in its tail.", "The rest of the states lies in shells that aren't named, such as most elements' outer s, or in no orbital, as between the atoms. Most metals' empty p shells aren't projected on, so their neighbours' counts and shares take in part of that weight.", "These states are calculated without spin–orbit coupling, which would split Hf 5d and In 5p.", "The remaining notes are on the crystal's structure and ground state.", "r²SCAN can give a metal moments that are too large, or that the real one lacks, and can choose the wrong order."], "structure": {"cell": {"a": 4.614, "c": 7.288}, "sites": [["Hf", "1a", 0, 0, 0], ["Mn", "1b", 0, 0, 0.5], ["In", "1c", 0.5, 0.5, 0], ["In", "4i", 0, 0.5, 0.2923]], "relaxed_in": "r²SCAN", "starting_structure": "a guess, made by putting other elements into a known structure and scaling its cell"}, "values": {"filled_shells": {"Hf 5d": {"electrons_per_atom": 3.2, "centre_eV": -2.4, "lower_mark_eV": -6.0, "upper_mark_eV": -0.5}, "Mn 3d": {"electrons_per_atom": 5.7, "centre_eV": -2.76, "lower_mark_eV": -4.0, "upper_mark_eV": -0.8}, "In 5s": {"electrons_per_atom": 1.1, "centre_eV": -5.99, "lower_mark_eV": -9.2, "upper_mark_eV": -1.9}, "In 5p": {"electrons_per_atom": 2.1, "centre_eV": -3.7, "lower_mark_eV": -7.9, "upper_mark_eV": -0.9}}, "states_at_the_fermi_level_per_eV_per_atom": 0.35, "mean_states_per_eV_per_atom_in_ranges_from_the_fermi_level": {"−1.5 to 0 eV": 0.45, "−0.3 to 0 eV": 0.41, "0 to 0.3 eV": 0.43, "0 to 1.5 eV": 0.65}, "shares_at_the_fermi_level_percent": {"In 5p": 35, "Hf 5d": 27, "Mn 3d": 24, "In 5s": 11, "the rest": 4}, "states_at_the_fermi_level_per_eV_per_atom_of_its_element": {"Hf 5d": 0.66, "Mn 3d": 0.58, "In 5s": 0.052, "In 5p": 0.17}}, "ground_state": {"method": "r²SCAN", "program": "our DFT code", "energy_above_hull_meV_per_atom": 73, "magnetic_order": "antiferromagnetic"}, "notes_on_the_results": {"notes": ["Within 1.5 eV of the Fermi level the density of states, per eV and atom and averaged over about 0.1 eV, is highest (0.86) at +0.95 eV. Within 1.5 eV of the Fermi level it is lowest (0.35) at +0.05 eV."]}, "run_times": {"this_property": ["Our DFT code, r²SCAN single point with density of states (14 atoms, 6×6×6 k-mesh, 11×11×11 k-mesh for the density of states, spin-polarised): 46 s on 16 vCPUs (AMD EPYC)."]}}